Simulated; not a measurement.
{"material": "P-4m2 InGaSb₂(100) [zincblende (110)] on P-3m1 La₂O₂Se(0001)", "family": "junctions of semiconductors and insulators", "design": {"substrate": "La2O2Se", "film": "InGaSb2", "fit": 1}, "method": "One abrupt interface between two stoichiometric slabs in vacuum, at 0 K, with the film strained to the substrate. Indices are on the axes of each space group's standard setting. Each crystal was relaxed beforehand in r²SCAN+rVV10 in VASP. The learned potential PET-MAD ranked its faces and endings, and with D3 chose the arrangement, and but for magnetic metals and some other magnets set the film's thinning and inner displacements and each slab's far face, which DFT holds as they are. r²SCAN+rVV10 in our DFT code (PAW, 480 eV, dipole correction) relaxed up to 6 Å on each side of the interface, and the same atoms of each slab alone, for up to three pairs of endings. The values are those of the pair with the highest work of separation less the cost of its two cuts, which is the potential's less what the bare slabs gain in DFT. Band edges are those of the unstrained bulk crystals in HSE06, plus any spin–orbit shift from r²SCAN in VASP, lined up by the atoms' potentials in each slab's middle, and followed to the interface along any field there.", "check_against_measurements": {"summary": "The valence offsets were compared with published measurements on 103 pairs, whatever face was measured, and the conduction offsets on 40, many of them derived from measured gaps. They were 0.91 and 0.93 eV off (root mean square). Half of the valence offsets were within 0.38 eV, but 19 missed by over 1 eV, and the worst by 3.9 eV. Sorted afterwards, those with a face that is said to be made neutral by a partly filled plane, or with a warning of a field, did no better than predicting no change, and those with a gap of over 6 eV were about 1.2 eV off. The work and the dipole are unchecked. About a fifth of the library was added after this comparison: most of its magnets, ordered alloys and semimetals, every crystal of over 24 atoms, and those with Pr, Nd or a noble gas.", "properties": {"valence offset": {"bar": "missed, with a mean error in a change of 0.92 eV, against a bar of 0.35 and 1.76 for predicting no change", "least_change_taken_as_resolved": "0.95 eV"}, "conduction offset": {"bar": "missed, with a mean error in a change of 0.70 eV, against a bar of 0.35 and 1.42 for predicting no change", "least_change_taken_as_resolved": "0.95 eV"}}}, "warnings": ["Under this face, InGaSb₂'s ordered cell has planes with unlike shares of In and Ga, where a random alloy's are alike. So its bare levels and the values belong to this ordering and ending, and needn't be the alloy's.", "InGaSb₂ is a small ordered cell, which stands for a crystal whose mixed atoms are usually disordered. Its gap and band edges may differ from a random one's by a few tenths of an eV.", "Nothing tests how far the two crystals would react in time, or whether this interface could be grown. Other faces, endings or oxygen contents can give very different values."], "caution": "Some of these results are doubtful; see the notes after them.", "substrate": {"formula": "La2O2Se", "space_group": "P-3m1", "lattice_lengths_A": [4.074, 4.074, 7.153], "face": "(0001)", "cells_in_the_ending": 1, "outer_planes_before_relaxing": "O, La at 0.6 Å, Se at 2.7 Å", "on_the_relaxed_bare_face": "each element's outermost atom lies at a depth of 0.0 Å for O, 0.6 Å for La and 2.6 Å for Se", "hse06_gap_eV": 3.26, "r2scan_rvv10_gap_without_spin_orbit_coupling_eV": 2.71, "spin_orbit_coupling_included": true, "bare_ionisation_energy_eV": 4.81, "bare_electron_affinity_eV": 1.55}, "film": {"formula": "InGaSb2", "space_group": "P-4m2", "lattice_lengths_A": [4.445, 4.445, 6.388], "face": "(100)", "cells_in_the_ending": 1, "outer_planes_before_relaxing": "InSb, GaSb at 2.2 Å", "on_the_relaxed_bare_face": "each element's outermost atom lies at a depth of 0.0 Å for Sb, 0.8 Å for In and 2.3 Å for Ga", "note": "The lattice lengths are the unstrained crystal's, and the bare levels the strained film's.", "hse06_gap_eV": 0.11, "r2scan_rvv10_gap_without_spin_orbit_coupling_eV": 0.06, "spin_orbit_coupling_included": true, "bare_ionisation_energy_eV": 4.47, "bare_electron_affinity_eV": 4.35}, "fit": "5 cells of InGaSb₂(100) on 10 of La₂O₂Se(0001), with [021] along [5-4-10], in 143.7 Å² and 250 atoms; the film is strained by +4.6% and −3.2% in the plane and −0.9% along its normal", "values": {"valence_offset_eV": 1.47, "conduction_offset_eV": -1.68, "work_of_separation_J_per_m2": 0.44, "shortest_distance_across_A": 2.14, "interface_dipole_eV": 1.13, "alignment": "straddling (type I), with the lower conduction edge in InGaSb₂ and the higher valence edge in InGaSb₂"}, "standard_errors": {}, "definitions": {"valence_offset_eV": "The film's valence edge less the substrate's.", "conduction_offset_eV": "The film's conduction edge less the substrate's.", "work_of_separation_J_per_m2": "The energy to part the interface into two relaxed slabs, with the film still strained.", "shortest_distance_across_A": "The shortest distance between an atom of the substrate and one of the film.", "interface_dipole_eV": "How far joining raises the film's levels against the substrate's, from where a common vacuum level puts them."}, "search": ["the learned potential PET-MAD, with D3's dispersion, relaxed 32 placings of 2 pairs of endings, and has a work of separation of 0.50 J/m² for this one", "La₂O₂Se ends, before relaxing and in one cell of its face, in O, La at 0.6 Å, Se at 2.7 Å", "InGaSb₂ ends, before relaxing and in one cell of its face, in InSb, GaSb at 2.2 Å", "InGaSb₂'s indices are on its ordered cell's axes, and its (100) is the (110) face of its parent zincblende"], "other_endings": ["in the same DFT with InGaSb₂ ending in GaSb, InSb at 2.2 Å, which ranks 0.08 J/m² behind: valence offset +1.28 eV, conduction offset −1.87 eV, dipole +1.07 eV and work of separation 0.36 J/m², with a bare ionisation energy of 4.60 eV for InGaSb₂ and Ga–O nearest across (its joined cell's furthest atom, of O, moved 1.32 Å; less sure, for a rearranged joined cell)"], "bonding": "shortest distance across 2.14 Å (In–O, the film's atom first); contacts within 1.17 times their covalent radii and 0.7 Å of both atoms' shortest: In–O 2.1 per nm² at 2.14–2.20 Å, Sb–La 3.5 per nm² at 3.41–3.74 Å, In–La 0.7 per nm² at 3.93 Å", "structure": {"cell_A": [[-2.037, 10.585, 0.0], [-12.222, -7.056, 0.0], [0.0, 0.0, 56.0]], "symbols": "O La Se La O O La Se La O O La Se La O O La Se La O O La Se La O O La Se La O O La Se La O O La Se La O O La Se La O O La Se La O O La Se La O O La Se La O O La Se La O O La Se La O O La Se La O O La Se La O O La Se La O O La Se La O O La Se La O O La Se La O O La Se La O O La Se La O O La Se La O O La Se La O O La Se La O O La Se La O O La Se La O O La Se La O O La Se La O O La Se La O Ga Sb In Sb Ga Sb In Sb Ga Sb In Sb Ga Sb In Sb Ga Sb In Sb Ga Sb In Sb Ga Sb In Sb Ga Sb In Sb Ga Sb In Sb Ga Sb In Sb Ga Sb In Sb Ga Sb In Sb Ga Sb In Sb Ga Sb In Sb Ga Sb In Sb Ga Sb In Sb Ga Sb In Sb Ga Sb In Sb Ga Sb In Sb Ga Sb In Sb Ga Sb In Sb Ga Sb In Sb Ga Sb In Sb Ga Sb In Sb Ga Sb In Sb", "substrate_atoms": 150, "positions_from_the_learned_potential_A": [[-10.19, -1.18, 6.89], [-8.15, -2.35, 7.44], [-10.19, -3.53, 9.52], [-10.18, -1.18, 11.59], [-8.15, -2.35, 12.22], [-10.18, -1.18, 13.99], [-8.15, -2.35, 14.62], [-10.18, -3.53, 16.68], [-10.18, -1.18, 18.74], [-8.15, -2.35, 19.37], [-10.18, -1.18, 21.14], [-8.16, -2.36, 21.79], [-10.21, -3.53, 23.79], [-10.43, -1.26, 25.94], [-9.82, -3.32, 27.01], [-12.22, 2.35, 6.89], [-10.19, 1.18, 7.44], [-12.22, 0.0, 9.52], [-12.22, 2.35, 11.59], [-10.18, 1.18, 12.22], [-12.22, 2.35, 13.99], [-10.18, 1.18, 14.62], [-12.22, -0.0, 16.68], [-12.22, 2.35, 18.74], [-10.18, 1.18, 19.37], [-12.22, 2.35, 21.14], [-10.19, 1.17, 21.77], [-12.22, -0.01, 23.72], [-12.33, 2.31, 25.78], [-10.38, 1.14, 26.26], [-6.11, -1.18, 6.89], [-4.08, -2.35, 7.44], [-6.11, -3.53, 9.52], [-6.11, -1.18, 11.59], [-4.07, -2.35, 12.22], [-6.11, -1.18, 13.99], [-4.07, -2.35, 14.62], [-6.11, -3.53, 16.68], [-6.11, -1.18, 18.74], [-4.07, -2.35, 19.37], [-6.11, -1.18, 21.14], [-4.09, -2.34, 21.76], [-8.18, 7.03, 24.05], [-5.71, -1.13, 26.03], [-5.85, 8.31, 26.41], [-8.15, 2.35, 6.89], [-6.11, 1.18, 7.44], [-8.15, 0.0, 9.52], [-8.15, 2.35, 11.59], [-6.11, 1.18, 12.22], [-8.15, 2.35, 13.99], [-6.11, 1.18, 14.62], [-8.15, -0.0, 16.68], [-8.15, 2.35, 18.74], [-6.11, 1.18, 19.37], [-8.15, 2.35, 21.14], [-6.12, 1.18, 21.78], [-8.06, -0.13, 24.02], [-8.46, 2.18, 26.04], [-5.52, 0.99, 26.96], [-10.19, 5.88, 6.89], [-8.15, 4.7, 7.44], [-10.19, 3.53, 9.52], [-10.18, 5.88, 11.59], [-8.15, 4.7, 12.22], [-10.18, 5.88, 13.99], [-8.15, 4.7, 14.62], [-10.18, 3.53, 16.68], [-10.18, 5.88, 18.74], [-8.15, 4.7, 19.37], [-10.18, 5.88, 21.14], [-8.15, 4.71, 21.79], [-10.15, 3.5, 23.82], [-10.47, 5.69, 26.02], [-9.0, 4.12, 27.06], [-4.08, 2.35, 6.89], [-2.04, 1.18, 7.44], [-4.07, 0.0, 9.52], [-4.07, 2.35, 11.59], [-2.04, 1.18, 12.22], [-4.07, 2.35, 13.99], [-2.04, 1.18, 14.62], [-4.07, -0.0, 16.68], [-4.07, 2.35, 18.74], [-2.04, 1.18, 19.37], [-4.07, 2.35, 21.14], [-2.02, 1.18, 21.76], [-4.09, 0.04, 23.81], [-3.88, 2.47, 25.85], [-1.94, 1.23, 26.11], [-6.11, 5.88, 6.89], [-4.08, 4.7, 7.44], [-6.11, 3.53, 9.52], [-6.11, 5.88, 11.59], [-4.07, 4.7, 12.22], [-6.11, 5.88, 13.99], [-4.07, 4.7, 14.62], [-6.11, 3.53, 16.68], [-6.11, 5.88, 18.74], [-4.07, 4.7, 19.37], [-6.11, 5.88, 21.14], [-4.07, 4.71, 21.77], [-6.21, 3.5, 23.99], [-5.86, 6.0, 25.91], [-3.95, 4.82, 26.2], [-12.22, -4.71, 6.89], [-10.19, -5.88, 7.44], [-0.0, 0.0, 9.52], [-12.22, -4.7, 11.59], [-10.18, -5.88, 12.22], [-12.22, -4.7, 13.99], [-10.18, -5.88, 14.62], [0.0, 0.0, 16.68], [-12.22, -4.7, 18.74], [-10.18, -5.88, 19.37], [-12.22, -4.7, 21.14], [-10.19, -5.88, 21.76], [-12.2, -7.02, 23.7], [-12.16, -4.59, 26.03], [-12.4, 4.55, 26.29], [-2.04, 5.88, 6.89], [-12.22, -2.35, 7.44], [-2.04, 3.53, 9.52], [-2.04, 5.88, 11.59], [-12.22, -2.35, 12.22], [-2.04, 5.88, 13.99], [-12.22, -2.35, 14.62], [-2.04, 3.53, 16.68], [-2.04, 5.88, 18.74], [-12.22, -2.35, 19.37], [-2.04, 5.88, 21.14], [-12.22, -2.36, 21.75], [-1.98, 3.55, 23.74], [-2.06, 5.97, 25.71], [-12.43, -2.2, 26.45], [-4.08, 9.41, 6.89], [-2.04, 8.23, 7.44], [-4.07, 7.06, 9.52], [-4.07, 9.41, 11.59], [-2.04, 8.23, 12.22], [-4.07, 9.41, 13.99], [-2.04, 8.23, 14.62], [-4.07, 7.06, 16.68], [-4.07, 9.41, 18.74], [-2.04, 8.23, 19.37], [-4.07, 9.41, 21.14], [-2.04, 8.24, 21.74], [-4.12, 7.11, 23.73], [-1.9, -1.05, 25.74], [-2.1, 8.24, 26.27], [-8.69, 0.97, 48.23], [-9.5, 3.31, 49.11], [-8.41, 4.45, 46.73], [-10.06, -0.53, 46.57], [-8.99, 0.64, 44.42], [-9.58, 3.23, 44.42], [-8.37, 4.51, 42.22], [-10.02, -0.48, 42.22], [-8.99, 0.64, 40.02], [-9.58, 3.23, 40.02], [-8.37, 4.51, 37.82], [-10.02, -0.48, 37.82], [-8.99, 0.64, 35.61], [-9.58, 3.23, 35.62], [-8.36, 4.51, 33.4], [-10.03, -0.5, 33.46], [-8.93, 0.69, 31.35], [-9.6, 3.26, 31.21], [-8.37, 4.61, 29.06], [-9.72, -0.34, 29.09], [-0.95, 3.08, 48.23], [-1.76, 5.42, 49.11], [-12.9, -0.49, 46.73], [-2.32, 1.58, 46.57], [-1.25, 2.76, 44.42], [-1.84, 5.35, 44.42], [-12.85, -0.43, 42.22], [-2.28, 1.63, 42.22], [-1.25, 2.76, 40.02], [-1.84, 5.35, 40.02], [-12.85, -0.43, 37.82], [-2.28, 1.63, 37.82], [-1.25, 2.76, 35.61], [-1.84, 5.35, 35.62], [-12.86, -0.43, 33.4], [-2.28, 1.58, 33.48], [-1.3, 2.69, 31.3], [-1.89, 5.27, 31.2], [-12.46, -0.24, 29.56], [-2.19, 1.8, 28.99], [-5.43, -1.86, 48.23], [-6.24, 0.48, 49.11], [-5.16, 1.63, 46.73], [-6.8, -3.36, 46.57], [-5.73, -2.18, 44.42], [-6.32, 0.41, 44.42], [-5.11, 1.69, 42.22], [-6.76, -3.31, 42.22], [-5.73, -2.18, 40.02], [-6.32, 0.41, 40.02], [-5.11, 1.69, 37.82], [-6.76, -3.31, 37.82], [-5.73, -2.18, 35.61], [-6.32, 0.41, 35.62], [-5.09, 1.66, 33.4], [-6.77, -3.31, 33.41], [-5.81, -2.24, 31.15], [-6.29, 0.37, 31.2], [-5.08, 1.63, 29.0], [-6.63, -3.18, 28.8], [-11.95, 3.79, 48.23], [-10.72, -4.46, 49.11], [-9.64, -3.31, 46.73], [-13.32, 2.29, 46.57], [-12.24, 3.47, 44.42], [-10.8, -4.53, 44.42], [-9.59, -3.25, 42.22], [-13.28, 2.34, 42.22], [-12.24, 3.47, 40.02], [-10.8, -4.53, 40.02], [-9.59, -3.25, 37.82], [-13.28, 2.34, 37.82], [-12.24, 3.47, 35.61], [-10.8, -4.53, 35.62], [-9.6, -3.28, 33.37], [-13.28, 2.34, 33.44], [-12.24, 3.48, 31.26], [-10.82, -4.53, 31.14], [-9.44, -3.11, 29.1], [-13.18, 2.39, 29.04], [-4.21, 5.91, 48.23], [-5.02, 8.25, 49.11], [-3.93, 9.39, 46.73], [-5.58, 4.41, 46.57], [-4.5, 5.58, 44.42], [-5.09, 8.17, 44.42], [-3.88, 9.45, 42.22], [-5.54, 4.46, 42.22], [-4.5, 5.58, 40.02], [-5.09, 8.17, 40.02], [-3.88, 9.45, 37.82], [-5.54, 4.46, 37.82], [-4.5, 5.58, 35.61], [-5.09, 8.17, 35.62], [-3.88, 9.4, 33.4], [-5.53, 4.43, 33.43], [-4.59, 5.45, 31.14], [-5.17, 8.06, 31.22], [-1.6, -0.83, 29.67], [-5.59, 4.42, 28.91]], "relaxed_positions_A": [[-10.19, -1.18, 6.89], [-8.15, -2.35, 7.44], [-10.19, -3.53, 9.52], [-10.18, -1.18, 11.59], [-8.15, -2.35, 12.22], [-10.18, -1.18, 13.99], [-8.15, -2.35, 14.62], [-10.18, -3.53, 16.68], [-10.18, -1.18, 18.74], [-8.15, -2.35, 19.37], [-10.18, -1.18, 21.14], [-8.15, -2.36, 21.8], [-10.19, -3.53, 23.79], [-10.42, -1.26, 25.9], [-9.78, -3.28, 27.0], [-12.22, 2.35, 6.89], [-10.19, 1.18, 7.44], [-12.22, 0.0, 9.52], [-12.22, 2.35, 11.59], [-10.18, 1.18, 12.22], [-12.22, 2.35, 13.99], [-10.18, 1.18, 14.62], [-12.22, 0.0, 16.68], [-12.22, 2.35, 18.74], [-10.18, 1.18, 19.37], [-12.22, 2.35, 21.14], [-10.19, 1.17, 21.77], [-12.22, -0.01, 23.73], [-12.31, 2.32, 25.8], [-10.35, 1.14, 26.26], [-6.11, -1.18, 6.89], [-4.08, -2.35, 7.44], [-6.11, -3.53, 9.52], [-6.11, -1.18, 11.59], [-4.07, -2.35, 12.22], [-6.11, -1.18, 13.99], [-4.07, -2.35, 14.62], [-6.11, -3.53, 16.68], [-6.11, -1.18, 18.74], [-4.07, -2.35, 19.37], [-6.11, -1.18, 21.14], [-4.08, -2.34, 21.76], [-8.18, 7.02, 24.04], [-5.74, -1.14, 26.04], [-5.88, 8.29, 26.41], [-8.15, 2.35, 6.89], [-6.11, 1.18, 7.44], [-8.15, 0.0, 9.52], [-8.15, 2.35, 11.59], [-6.11, 1.18, 12.22], [-8.15, 2.35, 13.99], [-6.11, 1.18, 14.62], [-8.15, 0.0, 16.68], [-8.15, 2.35, 18.74], [-6.11, 1.18, 19.37], [-8.15, 2.35, 21.14], [-6.12, 1.18, 21.79], [-8.05, -0.13, 24.02], [-8.41, 2.18, 26.02], [-5.58, 0.99, 26.97], [-10.19, 5.88, 6.89], [-8.15, 4.7, 7.44], [-10.19, 3.53, 9.52], [-10.18, 5.88, 11.59], [-8.15, 4.7, 12.22], [-10.18, 5.88, 13.99], [-8.15, 4.7, 14.62], [-10.18, 3.53, 16.68], [-10.18, 5.88, 18.74], [-8.15, 4.7, 19.37], [-10.18, 5.88, 21.14], [-8.15, 4.71, 21.8], [-10.15, 3.5, 23.83], [-10.44, 5.71, 26.01], [-8.9, 4.16, 27.03], [-4.08, 2.35, 6.89], [-2.04, 1.18, 7.44], [-4.07, 0.0, 9.52], [-4.07, 2.35, 11.59], [-2.04, 1.18, 12.22], [-4.07, 2.35, 13.99], [-2.04, 1.18, 14.62], [-4.07, 0.0, 16.68], [-4.07, 2.35, 18.74], [-2.04, 1.18, 19.37], [-4.07, 2.35, 21.14], [-2.02, 1.19, 21.76], [-4.1, 0.04, 23.81], [-3.91, 2.45, 25.82], [-1.96, 1.22, 26.13], [-6.11, 5.88, 6.89], [-4.08, 4.7, 7.44], [-6.11, 3.53, 9.52], [-6.11, 5.88, 11.59], [-4.07, 4.7, 12.22], [-6.11, 5.88, 13.99], [-4.07, 4.7, 14.62], [-6.11, 3.53, 16.68], [-6.11, 5.88, 18.74], [-4.07, 4.7, 19.37], [-6.11, 5.88, 21.14], [-4.07, 4.7, 21.77], [-6.2, 3.5, 23.98], [-5.9, 5.98, 25.92], [-3.98, 4.79, 26.19], [-12.22, -4.71, 6.89], [-10.19, -5.88, 7.44], [-0.0, 0.0, 9.52], [-12.22, -4.7, 11.59], [-10.18, -5.88, 12.22], [-12.22, -4.7, 13.99], [-10.18, -5.88, 14.62], [0.0, 0.0, 16.68], [-12.22, -4.7, 18.74], [-10.18, -5.88, 19.37], [-12.22, -4.7, 21.14], [-10.18, -5.88, 21.77], [-12.19, -7.01, 23.72], [-12.14, -4.59, 26.03], [-12.37, 4.57, 26.31], [-2.04, 5.88, 6.89], [-12.22, -2.35, 7.44], [-2.04, 3.53, 9.52], [-2.04, 5.88, 11.59], [-12.22, -2.35, 12.22], [-2.04, 5.88, 13.99], [-12.22, -2.35, 14.62], [-2.04, 3.53, 16.68], [-2.04, 5.88, 18.74], [-12.22, -2.35, 19.37], [-2.04, 5.88, 21.14], [-12.22, -2.36, 21.76], [-1.99, 3.55, 23.75], [-2.06, 5.96, 25.72], [-12.43, -2.21, 26.44], [-4.08, 9.41, 6.89], [-2.04, 8.23, 7.44], [-4.07, 7.06, 9.52], [-4.07, 9.41, 11.59], [-2.04, 8.23, 12.22], [-4.07, 9.41, 13.99], [-2.04, 8.23, 14.62], [-4.07, 7.06, 16.68], [-4.07, 9.41, 18.74], [-2.04, 8.23, 19.37], [-4.07, 9.41, 21.14], [-2.03, 8.24, 21.76], [-4.12, 7.1, 23.74], [-1.91, -1.07, 25.74], [-2.11, 8.23, 26.28], [-8.68, 0.96, 48.24], [-9.49, 3.3, 49.12], [-8.41, 4.44, 46.74], [-10.05, -0.54, 46.58], [-8.98, 0.64, 44.43], [-9.57, 3.22, 44.43], [-8.36, 4.5, 42.23], [-10.01, -0.49, 42.23], [-8.98, 0.64, 40.03], [-9.57, 3.22, 40.03], [-8.36, 4.5, 37.83], [-10.01, -0.49, 37.82], [-8.98, 0.64, 35.62], [-9.57, 3.22, 35.62], [-8.36, 4.51, 33.4], [-10.03, -0.51, 33.47], [-8.93, 0.69, 31.38], [-9.6, 3.25, 31.2], [-8.36, 4.61, 29.06], [-9.71, -0.31, 29.1], [-0.94, 3.08, 48.24], [-1.75, 5.42, 49.12], [-12.89, -0.5, 46.74], [-2.31, 1.58, 46.58], [-1.24, 2.75, 44.43], [-1.83, 5.34, 44.43], [-12.84, -0.44, 42.23], [-2.27, 1.63, 42.23], [-1.24, 2.75, 40.03], [-1.83, 5.34, 40.03], [-12.84, -0.44, 37.83], [-2.27, 1.63, 37.82], [-1.24, 2.75, 35.62], [-1.83, 5.34, 35.62], [-12.87, -0.43, 33.4], [-2.28, 1.58, 33.49], [-1.28, 2.68, 31.31], [-1.87, 5.26, 31.19], [-12.45, -0.22, 29.58], [-2.2, 1.8, 29.0], [-5.42, -1.86, 48.24], [-6.23, 0.48, 49.12], [-5.15, 1.62, 46.74], [-6.79, -3.36, 46.58], [-5.72, -2.19, 44.43], [-6.31, 0.4, 44.43], [-5.1, 1.68, 42.23], [-6.75, -3.31, 42.23], [-5.72, -2.19, 40.03], [-6.31, 0.4, 40.03], [-5.1, 1.68, 37.83], [-6.75, -3.31, 37.82], [-5.72, -2.19, 35.62], [-6.31, 0.4, 35.62], [-5.09, 1.67, 33.4], [-6.78, -3.32, 33.42], [-5.8, -2.24, 31.17], [-6.29, 0.36, 31.19], [-5.08, 1.65, 29.01], [-6.63, -3.19, 28.83], [-11.94, 3.78, 48.24], [-10.71, -4.46, 49.12], [-9.63, -3.32, 46.74], [-13.31, 2.28, 46.58], [-12.24, 3.46, 44.43], [-10.79, -4.54, 44.43], [-9.58, -3.26, 42.23], [-13.27, 2.33, 42.23], [-12.24, 3.46, 40.03], [-10.79, -4.54, 40.03], [-9.58, -3.26, 37.83], [-13.27, 2.33, 37.82], [-12.24, 3.46, 35.62], [-10.79, -4.54, 35.62], [-9.61, -3.28, 33.36], [-13.29, 2.33, 33.46], [-12.24, 3.47, 31.3], [-10.82, -4.54, 31.12], [-9.43, -3.07, 29.1], [-13.19, 2.39, 29.1], [-4.2, 5.9, 48.24], [-5.01, 8.24, 49.12], [-3.92, 9.38, 46.74], [-5.57, 4.4, 46.58], [-4.49, 5.58, 44.43], [-5.08, 8.16, 44.43], [-3.88, 9.44, 42.23], [-5.53, 4.45, 42.23], [-4.49, 5.58, 40.03], [-5.08, 8.16, 40.03], [-3.88, 9.44, 37.83], [-5.53, 4.45, 37.82], [-4.49, 5.58, 35.62], [-5.08, 8.16, 35.62], [-3.89, 9.4, 33.4], [-5.54, 4.43, 33.44], [-4.57, 5.46, 31.17], [-5.17, 8.06, 31.2], [-1.61, -0.82, 29.65], [-5.6, 4.41, 28.97]], "largest_force_eV_per_A": 0.046}, "notes_on_the_results": {"warnings": ["r²SCAN inverts InGaSb₂'s bands, at least with spin–orbit coupling, so its shifts are those of its p and s levels at Γ, which were told apart once beforehand. Its edges are less sure for that.", "The joined cell has rearranged, moving an atom of O in La₂O₂Se by 1.9 Å, and another search could end elsewhere."]}, "run_times": ["structure search with the learned potential PET-MAD and D3 (250 atoms): 479 s on 16 vCPUs (AMD EPYC).", "r²SCAN+rVV10 potentials and edges of a bulk crystal in our DFT code, 2 runs (4 to 5 atoms): 4 to 5 s each on 16 vCPUs (AMD EPYC).", "HSE06 band edges of a bulk crystal in our DFT code, 2 runs (4 to 5 atoms): 6 to 7 s each on 16 vCPUs (AMD EPYC).", "r²SCAN+rVV10 relaxation of a slab in our DFT code, 5 runs (100 to 250 atoms): 80 to 1,626 s each on 16 vCPUs (Intel Xeon).", "r²SCAN+rVV10 single point of a slab in our DFT code, 5 runs (100 to 250 atoms): 80 to 642 s each on 16 vCPUs (Intel Xeon)."]}